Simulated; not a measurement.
{"series": "Ions by the loss of X from Si(SH)X, in the gas", "what_changes": "the ligand X", "about": "These values are gathered from the members' own records, and the series may have further members that aren't given here. A pair of members is compared in the methods that have both. The methods disagree on it if two put it in opposite orders, each by more than any stated margin, and it's otherwise too close to tell if one is within that margin. Signs are counted likewise. A percentage is null where the mean size is within the margin. Agreement between methods doesn't show that they're right.", "quantities": [{"quantity": "the threshold at 0 K of dissociative attachment, with the electron on what is lost, in eV", "methods_and_checks": ["A threshold is the least energy that an electron has to bring for the parts at rest, with no barrier or resonance calculated, and a negative one means that the step gives out energy. Single points in PySCF, in a triple-zeta basis with diffuse functions (quadruple zeta for CCSD(T)), on ωB97X-D3(BJ) structures, with a shared spin–orbit shift and, unless the value is vertical, zero-point energy. A member may never have been made. Each ion has the lowest form that any start reached. Other isomers weren't searched for, and may lie lower. Thresholds of attachment aren't checked against measurements."], "members": [{"member": "e⁻ + SiH(SH) → Si(SH) + H⁻ (X = H)", "ωB97M-V": 2.47, "PBE0-D3(BJ)": 2.45, "r²SCAN-D4": 2.37, "B2GP-PLYP-D3(BJ)": 2.59, "CCSD(T)": 2.46}, {"member": "e⁻ + SiMe(SH) → Si(SH) + CH3⁻ (X = Me)", "ωB97M-V": 3.09, "PBE0-D3(BJ)": 3.06, "r²SCAN-D4": 2.95, "B2GP-PLYP-D3(BJ)": 3.05, "CCSD(T)": 3.0}, {"member": "e⁻ + SiF(SH) → Si(SH) + F⁻ (X = F)", "ωB97M-V": 2.87, "PBE0-D3(BJ)": 2.69, "r²SCAN-D4": 2.72, "B2GP-PLYP-D3(BJ)": 2.72, "CCSD(T)": 2.78}, {"member": "e⁻ + SiCl(SH) → Si(SH) + Cl⁻ (X = Cl)", "ωB97M-V": 0.85, "PBE0-D3(BJ)": 0.77, "r²SCAN-D4": 0.73, "B2GP-PLYP-D3(BJ)": 0.78, "CCSD(T)": 0.78}, {"member": "e⁻ + Si(SH)2 → Si(SH) + SH⁻ (X = SH, sulfanyl)", "ωB97M-V": 1.34, "PBE0-D3(BJ)": 1.34, "r²SCAN-D4": 1.27, "B2GP-PLYP-D3(BJ)": 1.33, "CCSD(T)": 1.27}], "agreement": {"margin": 0.05, "all methods": {"on_each_member's_sign": {"agree": 5, "disagree": 0}, "on_each_pair's_order": {"agree": 10, "disagree": 0}}, "PBE0-D3(BJ) against ωB97M-V": {"on_each_member's_sign": {"agree": 5, "disagree": 0}, "on_each_pair's_order": {"agree": 10, "disagree": 0}, "mean_difference": -0.062, "mean_absolute_difference_as_percent_of_the_mean_size": 2.9, "mean_absolute_difference_in_changes_between_members_as_percent_of_their_mean_size": 7.0}, "r²SCAN-D4 against ωB97M-V": {"on_each_member's_sign": {"agree": 5, "disagree": 0}, "on_each_pair's_order": {"agree": 10, "disagree": 0}, "mean_difference": -0.116, "mean_absolute_difference_as_percent_of_the_mean_size": 5.5, "mean_absolute_difference_in_changes_between_members_as_percent_of_their_mean_size": 3.3}, "B2GP-PLYP-D3(BJ) against ωB97M-V": {"on_each_member's_sign": {"agree": 5, "disagree": 0}, "on_each_pair's_order": {"agree": 10, "disagree": 0}, "mean_difference": -0.03, "mean_absolute_difference_as_percent_of_the_mean_size": 3.7, "mean_absolute_difference_in_changes_between_members_as_percent_of_their_mean_size": 10.0}, "CCSD(T) against ωB97M-V": {"on_each_member's_sign": {"agree": 5, "disagree": 0}, "on_each_pair's_order": {"agree": 10, "disagree": 0}, "mean_difference": -0.066, "mean_absolute_difference_as_percent_of_the_mean_size": 3.1, "mean_absolute_difference_in_changes_between_members_as_percent_of_their_mean_size": 3.0}}}]}